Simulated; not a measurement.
{"formula": "Zr2Ir3Sn2", "space_group": "R3m", "property": "orbital make-up of the electronic states", "method": {"name": "r²SCAN, with Löwdin's projections of the states", "program": "our DFT code", "known_error": "In our tests on 61 crystals, our DFT code and VASP agreed within 0.05 eV on a centre and 1 point on a share nine times in ten, but another choice of orbitals often changes a share by 10 to 60% of itself, and typically moves a centre by 0.1 eV, or by 0.3 for an early metal's d and 0.7 for a metal's p."}, "notes": ["Our DFT code projects the states on free atoms' orbitals, made orthogonal by Löwdin's method, and our own script averages over energy, so counts and shares are approximate.", "A shell's centre is the mean energy of the middle 80% of its filled states, over all its element's atoms, and its marks are the means around their 10% and 90% points. Its count includes its share of the bonds, so a formally empty shell has one too.", "Energies are from the Fermi level, and states are counted down to −12 eV, or −17 for Zr 4d, Sn 5s and Sn 5p. A shell may have gaps between its marks, so its centre is a mean and needn't be a level. Weight in a distant band can pull a mark far out, and the centre too.", "Densities of states are of both spins, and are converged to about 5%, except beside narrow peaks and in dips. Those at the Fermi level are averaged over about 0.1 eV, so beside a steep edge they take in its tail.", "The rest of the states lies in shells that aren't named, such as most elements' outer s, or in no orbital, as between the atoms. Most metals' empty p shells aren't projected on, so their neighbours' counts and shares take in part of that weight.", "These states are calculated without spin–orbit coupling, which would split Ir 5d and Sn 5p.", "The remaining notes are on the crystal's structure and ground state.", "The magnetic orders were compared without spin–orbit coupling, which is strong on Ir, and can change which is lowest.", "r²SCAN can give a metal moments that are too large, or that the real one lacks, and can choose the wrong order."], "values": {"filled_shells": {"Zr 4d": {"electrons_per_atom": 3.0, "centre_eV": -3.48, "lower_mark_eV": -6.7, "upper_mark_eV": -1.3}, "Ir 5d": {"electrons_per_atom": 8.1, "centre_eV": -3.59, "lower_mark_eV": -5.5, "upper_mark_eV": -2.0}, "Sn 5s": {"electrons_per_atom": 1.3, "centre_eV": -9.0, "lower_mark_eV": -10.4, "upper_mark_eV": -3.7}, "Sn 5p": {"electrons_per_atom": 2.8, "centre_eV": -4.37, "lower_mark_eV": -6.7, "upper_mark_eV": -1.5}}, "states_at_the_fermi_level_per_eV_per_atom": 0.49, "mean_states_per_eV_per_atom_in_ranges_from_the_fermi_level": {"−1.5 to 0 eV": 0.25, "−0.3 to 0 eV": 0.43, "0 to 0.3 eV": 0.69, "0 to 1.5 eV": 0.65}, "shares_at_the_fermi_level_percent": {"Ir 5d": 51, "Zr 4d": 24, "Sn 5p": 17, "Sn 5s": 2, "the rest": 6}, "states_at_the_fermi_level_per_eV_per_atom_of_its_element": {"Zr 4d": 0.42, "Ir 5d": 0.58, "Sn 5s": 0.034, "Sn 5p": 0.29}}, "structure": {"cell": {"a": 4.547, "c": 22.301}, "sites": [["Zr", "3a", 0, 0, 0], ["Zr", "3a", 0, 0, 0.4928], ["Ir", "3a", 0, 0, 0.1221], ["Ir", "3a", 0, 0, 0.6204], ["Ir", "3a", 0, 0, 0.8729], ["Sn", "3a", 0, 0, 0.2505], ["Sn", "3a", 0, 0, 0.7438]], "relaxed_in": "r²SCAN", "starting_structure": "a guess, made by putting other elements into a structure that a learned potential had relaxed, and scaling its cell"}, "ground_state": {"method": "r²SCAN", "program": "our DFT code", "energy_above_hull_meV_per_atom": 33, "magnetic_order": "ferromagnetic"}, "notes_on_the_results": {"notes": ["Within 1.5 eV of the Fermi level the density of states, per eV and atom and averaged over about 0.1 eV, is highest (0.98) at the upper end of that range. Within 1.5 eV of the Fermi level it is lowest (0.003) at −0.55 eV."]}, "run_times": {"this_property": ["Our DFT code, r²SCAN single point with density of states (7 atoms, 9×9×9 k-mesh, 17×17×17 k-mesh for the density of states, spin-polarised): 83 s on 16 vCPUs (AMD EPYC)."]}}